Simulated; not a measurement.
{"reaction": "SiCl(CH3)(OCH3)2 + CH3OH → SiCl(OCH3)3 + CH4", "what": "Protolysis in the gas: the CH3O of CH3OH takes the place of CH3 on Si, and that leaves with its H.", "about": "One reaction of two uncharged molecules in the gas. The first is a precursor for atomic layer or chemical vapour deposition, a fragment of one or the product of its earlier exchanges, and the other a co-reactant, etchant, by-product or radical that it may meet. Such reactions run where doses overlap, and are only analogues of those on a surface. The reaction was listed by rule, so the same pair may react faster in another way, and its molecules may never have been made. Each is taken as a monomer, though some, such as BH3 and many of Al's, dimerise. Formulas show which atoms are joined, and no multiple bonds.", "method": {"program": "PySCF 2.15.1, in Gaussian basis sets with density fitting. Elements beyond Kr have scalar-relativistic core potentials, and lighter ones no relativity.", "search": "The learned potential OrbMol-v2 searched each molecule's shapes, conformers and spins. It sought the path from random guesses with the bonds half made, and by drawing the free molecules together, and followed each saddle down on both sides. Isomers of one complex are taken to interconvert freely.", "structures": "The lowest few forms of each molecule and the lowest path's saddles were relaxed in ωB97X-D3(BJ), in def2-TZVP with def2-SVP on C and H. So were that path's intermediates, and the reactants' complex and the deepest one where the potential binds them by over 34 kJ/mol, in one whole spin. That functional also gave the harmonic vibrations (by finite differences), the dipoles, the Mayer bond orders and the Hirshfeld charges, whose free atoms are spherical, spin-restricted Hartree–Fock ones.", "energies": "Single points on those structures in def2-TZVPD, with no counterpoise correction. ωB97M-V is the main method, and each molecule has the spin that is lowest in it. Open shells are unrestricted, and so is a singlet saddle, pair's complex or molecule with a partly filled d shell, where ωB97X-D3(BJ) finds that lower. Those states were tested for stability only in that functional, from which the others start. The d⁰ molecules of Cr, Ru and Os were tested too, unless a doubt says otherwise, but are taken as open shells only where all four functionals prefer that by 8 kJ/mol or more, since exact exchange favours it. Other singlet molecules are restricted and untested. r²SCAN has no exact exchange, and usually puts barriers too low. Spin–orbit coupling is left out, but for the levels of free O, OH and halogen atoms, which are from separate first-order PBE0 runs in our DFT code.", "CCSD(T)": "On restricted Hartree–Fock orbitals with a frozen core, in def2-TZVPP, plus MP2's change on going to def2-QZVPP. It isn't extrapolated to a complete basis. Transition metals' outer s and p shells, and the d shells of Ga to Br and In to I, are correlated in these valence bases with no counterpoise correction, which overbinds their saddles and complexes (by up to 26 kJ/mol, or 39%, in a few tests in MP2).", "thermal_terms": "Ideal gases at 1 bar, of rigid rotors with unscaled harmonic vibrations, each in one conformer. The entropy of modes under about 100 cm⁻¹ is damped by Grimme's formula. All the methods share these terms.", "rates": "Transition-state theory from the free reactants over each saddle, with Eckart's tunnelling. That is in series with their meeting, as hard spheres 5 Å across, and with the products' parting, by detailed balance with such a meeting (or for a single product, with its falling apart at kT/h). They're forward rates, in the limit of high pressure, with any complex in a steady state. An error of 10 kJ/mol changes one eightfold at 300 °C. The shared entropies' error can be tenfold too, and isn't in the spread."}, "known_errors": ["Against measurements on small molecules, ωB97M-V missed three of our five marks. Its reaction enthalpies are off by 7 kJ/mol on average (8%) in 27 cases with no transition metal, which passed, and by 20 (24%) in 14 with one, which missed. Its 16 rates of abstraction are off threefold on average, which passed. Its 12 other rates are off twentyfold, and their changes between like cases by 106%, which missed. The worst are its only two of transition metals: Ti(NMe2)4 with NH3 is ten million times too slow, for no known reason, and Fe(CO)4 with H2, which changes spin, 20,000 times too fast. Its 20 activation energies are off by 7 kJ/mol (42%), which missed. In that order CCSD(T), which lacks that Ti case, is off by 6%, 16%, elevenfold, eightfold and 21%. Four more cases have no calculated rate. Nearly all the rates are of silanes and germanes, and none is of Mo, W, Ru, Rh or Ir, nor of an exchange between centres, a silylation, an addition to an oxo or a transfer of O.", "In 47 random cases with a rate, most of them small, a separate search from other random starts gave one over ten times higher in 1 (2%), by 300,000 times, and over ten times lower in 2.", "DFT refines only the potential's lowest saddle for a stage, unless that fails. "], "molecules": {"SiCl(CH3)(OCH3)2": {"spin": "singlet", "reacting_bonds": ["Si–C 1.84 Å, order 1.18"], "charges_e": ["Si +0.47"], "dipole_D": 1.3, "symmetry_number": 1}, "CH3OH": {"spin": "singlet", "reacting_bonds": ["H–O 0.96 Å, order 0.98"], "dipole_D": 1.78, "symmetry_number": 1}, "SiCl(OCH3)3": {"spin": "singlet", "reacting_bonds": ["Si–O 1.62 Å, order 1.25"], "charges_e": ["Si +0.51"], "dipole_D": 0.05, "symmetry_number": 3}, "CH4": {"spin": "singlet", "reacting_bonds": ["H–C 1.10 Å, order 1.00"], "dipole_D": 0.0, "symmetry_number": 12}}, "reaction_enthalpy_at_298_K_kJ_mol": {"ωB97M-V": -110.1, "PW6B95-D3(BJ)": -111.6, "PBE0-D3(BJ)": -102.9, "r²SCAN-D4": -113.0, "CCSD(T)": -112.8, "range": "10.1 kJ/mol, 9% of their mean size", "signs": "agree"}, "of_which_zero_point_kJ_mol": -1.2, "reaction_entropy_at_298_K_J_mol_K": -36.5, "ωB97M-V_reaction_free_energy_at_1_bar_kJ_mol": {"100 °C": -96.0, "200 °C": -91.5, "300 °C": -86.8, "400 °C": -82.0}, "paths": [{"whole_spin": "singlet", "tries": 208, "path": "The lowest found. A lower one may exist.", "stages": [{"saddle_between": "the reactants' complex and the products' complex, by descents on the potential, whose saddle is like this one", "imaginary_mode_cm-1": "1261i", "enthalpy_over_the_free_reactants_at_298_K_kJ_mol": {"ωB97M-V": 152.6, "PW6B95-D3(BJ)": 152.2, "PBE0-D3(BJ)": 148.4, "r²SCAN-D4": 140.6, "CCSD(T)": 158.9, "range": "18.3 kJ/mol, 12% of their mean size", "signs": "agree"}, "of_which_zero_point_kJ_mol": -3.1, "entropy_at_298_K_J_mol_K": -187.1, "parting": ["Si–C 2.12 Å, order 0.75", "H–O 1.15 Å, order 0.49"], "forming": ["Si–O 1.80 Å, order 0.73", "H–C 1.45 Å, order 0.36"], "other_bonds_between_the_two": ["Si–H 1.84 Å, order 0.15"], "charge_on_the_first_reactants_atoms_e": -0.14, "structure_Å": "C 0.00 0.00 0.00; H -0.02 0.00 -1.10; H 1.05 0.06 0.33; H -0.55 0.88 0.37; O -0.64 -1.15 0.53; Si -0.37 -2.74 0.26; C -1.93 -3.10 1.66; H -1.92 -2.44 2.53; H -2.66 -2.72 0.94; H -2.32 -4.09 1.95; Cl 1.47 -2.51 -0.85; O -1.20 -3.62 -0.84; C -0.91 -3.86 -2.21; H -1.78 -4.38 -2.64; H -0.02 -4.48 -2.33; H -0.76 -2.92 -2.76; C 1.23 -4.95 1.16; H 0.70 -5.57 0.42; H 1.38 -5.50 2.09; H 2.20 -4.63 0.75; O 0.47 -3.77 1.46; H -0.64 -3.76 1.76"}]}], "rates": {"°C": [100, 200, 300, 400], "log10_rate_constant_cm3_per_molecule_and_s": {"ωB97M-V": [-37.0, -32.5, -29.5, -27.4], "PW6B95-D3(BJ)": [-37.0, -32.5, -29.5, -27.3], "PBE0-D3(BJ)": [-36.4, -32.1, -29.2, -27.1], "r²SCAN-D4": [-35.3, -31.2, -28.4, -26.4], "CCSD(T)": [-37.9, -33.2, -30.1, -27.9], "range": [2.6, 2.0, 1.7, 1.5]}, "ωB97M-V_log10_chance_per_collision": [-27.6, -23.2, -20.3, -18.1], "ωB97M-V_limited_at_300_°C_by": "a saddle", "ωB97M-V_tunnelling_factor_at_the_highest_saddle": [3.5, 2.0, 1.6, 1.4]}, "run_times": ["search over shapes, conformers and spins, with the learned potential OrbMol-v2, 4 runs (5 to 17 atoms): 9 to 70 s each on 4 vCPUs (AMD EPYC, Intel Xeon).", "ωB97X-D3(BJ) relaxations and vibrations, and single points in four functionals, in PySCF, 2 runs (16 to 17 atoms): 486 to 909 s each on 8 vCPUs (AMD EPYC).", "ωB97X-D3(BJ) relaxations and vibrations, and single points in four functionals, in PySCF, 2 runs (5 to 6 atoms): 15 to 31 s each on 4 vCPUs (AMD EPYC).", "search for a reaction's path, with the learned potential OrbMol-v2, 2 runs (22 atoms): 917 to 1,164 s each on 16 vCPUs (AMD EPYC).", "ωB97X-D3(BJ) saddle search and vibrations, and single points in four functionals, in PySCF (22 atoms): 1,990 s on 8 vCPUs (AMD EPYC).", "CCSD(T) in a triple-zeta basis, and MP2 in that and a quadruple-zeta one, in PySCF, 2 runs (17 to 22 atoms): 2,920 to 7,285 s each on 32 vCPUs (AMD EPYC).", "CCSD(T) in a triple-zeta basis, and MP2 in that and a quadruple-zeta one, in PySCF (16 atoms): 2,322 s on 16 vCPUs (AMD EPYC).", "CCSD(T) in a triple-zeta basis, and MP2 in that and a quadruple-zeta one, in PySCF, 2 runs (5 to 6 atoms): 7 to 21 s each on 4 vCPUs (AMD EPYC)."]}